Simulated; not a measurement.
{"material": "Pnma IrSi(101) on R-3c LaAlO₃(11-20)", "family": "metals on semiconductors and insulators", "design": {"substrate": "LaAlO3", "film": "IrSi", "fit": 1}, "method": "One abrupt interface between two stoichiometric slabs in vacuum, at 0 K, with the film strained to the substrate. Indices are on the axes of each space group's standard setting. Each crystal was relaxed beforehand in r²SCAN+rVV10 in VASP. The learned potential PET-MAD ranked its faces and endings, and with D3 chose the arrangement, and but for magnetic metals and some other magnets set the film's thinning and inner displacements and each slab's far face, which DFT holds as they are. r²SCAN+rVV10 in our DFT code (PAW, 480 eV, dipole correction) relaxed up to 6 Å on each side of the interface, and the same atoms of each slab alone, for up to three pairs of endings. The values are those of the pair with the highest work of separation less the cost of its two cuts, which is the potential's less what the bare slabs gain in DFT. Band edges are those of the unstrained bulk crystals in HSE06, plus any spin–orbit shift from r²SCAN in VASP, lined up by the atoms' potentials in each slab's middle, and followed to the interface along any field there.", "check_against_measurements": {"summary": "The barriers were compared with published measurements on 249 pairs, whatever face was measured and with a pair's two barriers related by its measured gap, and were 0.45 eV off for electrons and 0.53 for holes (root mean square), with the largest misses on wide gaps. Their differences between two substrates under one metal beat predicting none, though for electrons only narrowly without the gaps of over 5 eV, but those between two metals on one substrate didn't: they were 0.44 eV off against 0.38, though 70% of those measured at 0.2 eV or more had the right sign. The works were compared with those of 62 pairs, mostly from liquid drops on ceramics or glass and then raised by 28% (the median by which the solid metals' calculated surface energies exceed their liquids' measured surface tensions), and were 0.76 J/m² too high on average, most of all on nitrides, SiC and diamond, and their differences were worse than predicting none (1.04 against 0.54 J/m²). The dipole is unchecked. Where two metals' barriers were calculated to differ by 0.65 eV or more, the measured difference was typically a third of that, so a ranking of metals is the calculation's, and may not hold in real contacts. The 25 electron barriers that were calculated at 0.6 eV or less, with 1.5 eV or more for holes, were 0.5 eV too low on average. About a fifth of the library was added after this comparison: most of its magnets, ordered alloys and semimetals, every crystal of over 24 atoms, and those with Pr, Nd or a noble gas. Eleven electron barriers with those metals, seven of them Cr's, were then 0.77 eV off, or 0.43 without Cr on BN, which was 2.2 eV too low. Three more were stopped unfinished.", "properties": {"electron barrier": {"bar": "missed, with an error in a change of substrate of 0.63 eV, against a bar of 0.40 and 1.31 for predicting no change", "least_change_taken_as_resolved": "0.65 eV"}, "hole barrier": {"bar": "missed, with an error in a change of substrate of 0.80 eV, against a bar of 0.40 and 1.71 for predicting no change", "least_change_taken_as_resolved": "0.8 eV"}}, "failed": {"a barrier's change between two metals on one substrate": "an error of 0.44 eV, against a bar of 0.40 and 0.38 for predicting no change", "work of separation": "an error in a change of 1.04 J/m², against a bar of 0.45 and 0.54 for predicting no change"}}, "known_limit": "Against measurements of liquid metals on crystals with a gap, this method's works of separation did worse than predicting no change. They are those of ideal, clean faces, and can be many times the measured ones, above all on diamond, SiC and nitrides.", "warnings": ["Nothing tests how far the two crystals would react in time, or whether this interface could be grown. Other faces, endings or oxygen contents can give very different values."], "caution": "Some of these results are doubtful; see the notes after them.", "substrate": {"formula": "LaAlO3", "space_group": "R-3c", "lattice_lengths_A": [5.35, 5.35, 13.066], "face": "(11-20)", "cells_in_the_ending": 1, "outer_planes_before_relaxing": "O₂, La₂Al₂O at 1.2 Å, O at 1.4 Å, O₄ at 2.6 Å (the cut goes through a plane of O₄, and leaves it partly filled, with O₂)", "on_the_relaxed_bare_face": "each element's outermost atom lies at a depth of 0.0 Å for O, 0.9 Å for La and 1.1 Å for Al", "hse06_gap_eV": 5.24, "r2scan_rvv10_gap_without_spin_orbit_coupling_eV": 4.34, "spin_orbit_coupling_included": true, "bare_ionisation_energy_eV": 7.54, "bare_electron_affinity_eV": 2.3}, "film": {"formula": "IrSi", "space_group": "Pnma", "lattice_lengths_A": [5.529, 3.248, 6.244], "face": "(101)", "cells_in_the_ending": 1, "outer_planes_before_relaxing": "Si, Ir₂Si at 0.7 Å, Ir₂Si at 2.5 Å", "on_the_relaxed_bare_face": "each element's outermost atom lies at a depth of 0.0 Å for Si and 0.6 Å for Ir", "note": "The lattice lengths are the unstrained crystal's, and the bare levels the strained film's.", "bare_work_function_eV": 5.18}, "fit": "3 cells of IrSi(101) on 2 of LaAlO₃(11-20), with [1-1-1] along [1-102], in 80.7 Å² and 212 atoms; the film is strained by +4.5% and −4.9% in the plane and +0.8% along its normal", "values": {"electron_barrier_eV": 1.14, "hole_barrier_eV": 4.1, "work_of_separation_J_per_m2": 1.65, "shortest_distance_across_A": 1.69, "interface_dipole_eV": 1.74}, "standard_errors": {}, "definitions": {"electron_barrier_eV": "The substrate's conduction edge less the Fermi level.", "hole_barrier_eV": "The Fermi level less the substrate's valence edge.", "work_of_separation_J_per_m2": "The energy to part the interface into two relaxed slabs, with the film still strained.", "shortest_distance_across_A": "The shortest distance between an atom of the substrate and one of the film.", "interface_dipole_eV": "How far joining raises the film's levels against the substrate's, from where a common vacuum level puts them."}, "search": ["the learned potential PET-MAD, with D3's dispersion, relaxed 32 placings of 3 pairs of endings, and has a work of separation of 1.65 J/m² for this one", "LaAlO₃ ends, before relaxing and in one cell of its face, in O₂, La₂Al₂O at 1.2 Å, O at 1.4 Å, O₄ at 2.6 Å (the cut goes through a plane of O₄, and leaves it partly filled, with O₂)", "IrSi ends, before relaxing and in one cell of its face, in Si, Ir₂Si at 0.7 Å, Ir₂Si at 2.5 Å"], "other_endings": ["in the same DFT with LaAlO₃ ending in O₂, La₂Al₂O at 1.4 Å, O at 1.6 Å, O₄ at 2.8 Å (the cut goes through a plane of O₄, and leaves it partly filled, with O₂), which ranks 0.13 J/m² behind: electron barrier 1.27 eV, hole barrier 3.97 eV, dipole +1.51 eV and work of separation 1.62 J/m², with a bare ionisation energy of 7.64 eV for LaAlO₃ and Si–O nearest across (its joined cell's furthest atom, of O, moved 0.60 Å)", "in the same DFT with LaAlO₃ ending in O₂, La₂Al₂O at 1.4 Å, O at 1.6 Å, O₄ at 2.8 Å (the cut goes through a plane of O₄, and leaves it partly filled, with O₂), which ranks 0.45 J/m² behind: electron barrier 1.27 eV, hole barrier 3.98 eV, dipole +1.72 eV and work of separation 1.36 J/m², with a bare ionisation energy of 7.44 eV for LaAlO₃ and Si–O nearest across (its joined cell's furthest atom, of O, moved 0.49 Å)"], "bonding": "shortest distance across 1.69 Å (Si–O, the film's atom first); contacts within 1.17 times their covalent radii and 0.7 Å of both atoms' shortest: Si–O 6.2 per nm² at 1.69–1.88 Å, Ir–Al 1.2 per nm² at 3.00 Å, Ir–La 5.0 per nm² at 3.06–3.52 Å, Si–La 1.2 per nm² at 3.68 Å", "structure": {"cell_A": [[5.319, 7.558, 0.0], [-5.36, 7.558, 0.0], [0.0, 0.0, 44.8]], "symbols": "O O O La La Al Al O O O O O O La La Al Al O O O O O O La La Al Al O O O O O O La La Al Al O O O O O O La La Al Al O O O O O O La La Al Al O O O O O O La La Al Al O O O O O O La La Al Al O O O O O O La La Al Al O O O O O O La La Al Al O O O O O O La La Al Al O O O O O O La La Al Al O O O O O O La La Al Al O O O O O O La La Al Al O O O Si Si Ir Ir Ir Ir Si Si Si Si Ir Ir Ir Ir Si Si Si Si Ir Ir Ir Ir Si Si Si Si Ir Ir Ir Ir Si Si Si Si Ir Ir Ir Ir Si Si Si Si Ir Ir Ir Ir Si Si Si Si Ir Ir Ir Ir Si Si Si Si Ir Ir Ir Ir Si Si Si Si Ir Ir Ir Ir Si Si", "substrate_atoms": 140, "positions_from_the_learned_potential_A": [[1.66, 3.76, 6.99], [-1.7, 7.58, 6.99], [-0.03, 13.23, 7.9], [2.65, 5.67, 7.91], [-2.7, 9.45, 7.96], [5.11, 7.54, 8.08], [0.18, 11.36, 8.08], [-0.03, 9.45, 8.02], [-1.47, 11.38, 9.09], [1.41, 7.51, 9.1], [4.13, 7.5, 9.59], [1.18, 3.83, 9.59], [-2.69, 9.45, 10.58], [-0.03, 9.45, 10.68], [-0.03, 13.23, 10.7], [-2.7, 11.33, 10.68], [2.65, 7.57, 10.68], [2.65, 5.67, 10.77], [-4.14, 7.64, 11.89], [-1.25, 11.26, 11.89], [1.46, 3.69, 12.16], [-1.49, 7.64, 12.16], [-0.04, 13.23, 13.21], [2.65, 5.67, 13.36], [-2.7, 9.45, 13.36], [5.32, 7.56, 13.36], [-0.03, 11.34, 13.36], [-0.03, 9.45, 13.51], [-1.44, 11.44, 14.62], [1.39, 7.45, 14.62], [4.06, 7.45, 14.77], [1.25, 3.89, 14.77], [-2.7, 9.45, 15.88], [-0.03, 9.45, 16.03], [-0.04, 13.23, 16.03], [2.66, 3.78, 16.03], [2.65, 7.56, 16.03], [2.65, 5.67, 16.18], [-4.1, 7.66, 17.29], [-1.29, 11.23, 17.29], [1.4, 3.67, 17.44], [-1.43, 7.66, 17.44], [-0.04, 13.23, 18.56], [2.65, 5.67, 18.71], [-2.7, 9.45, 18.71], [5.32, 7.56, 18.71], [-0.03, 11.34, 18.71], [-0.03, 9.45, 18.86], [-1.46, 11.45, 19.95], [1.41, 7.44, 19.96], [4.09, 7.47, 20.2], [1.23, 3.88, 20.18], [-2.71, 9.46, 21.24], [-0.01, 9.43, 21.36], [-0.04, 13.21, 21.3], [-2.68, 11.32, 21.4], [2.63, 7.59, 21.42], [2.67, 5.68, 21.57], [-4.2, 7.7, 22.53], [-1.24, 11.22, 22.54], [1.47, 3.66, 23.0], [-1.52, 7.66, 22.91], [-0.1, 13.22, 23.84], [2.65, 5.66, 24.06], [-2.65, 9.45, 24.23], [-5.31, 7.51, 23.97], [-0.12, 11.33, 23.95], [0.05, 1.9, 24.56], [-1.5, 11.43, 25.13], [1.41, 7.39, 25.16], [1.64, 11.32, 6.99], [3.64, 7.58, 6.99], [-0.01, 5.67, 7.9], [-2.69, 5.67, 7.91], [2.64, 9.45, 7.96], [-0.23, 7.54, 8.08], [0.2, 3.8, 8.08], [-0.01, 1.89, 8.02], [-1.45, 3.82, 9.09], [-3.92, 7.51, 9.1], [-1.21, 7.5, 9.59], [1.16, 11.39, 9.59], [2.65, 9.45, 10.58], [-0.0, 1.89, 10.68], [-0.01, 5.67, 10.7], [2.64, 11.33, 10.68], [-2.69, 7.57, 10.68], [-2.69, 5.67, 10.77], [1.2, 7.64, 11.89], [-1.23, 3.7, 11.89], [1.43, 11.25, 12.16], [3.85, 7.64, 12.16], [-0.02, 5.67, 13.21], [-2.68, 5.67, 13.36], [2.64, 9.45, 13.36], [-0.02, 7.56, 13.36], [-0.01, 3.78, 13.36], [-0.01, 1.89, 13.51], [-1.42, 3.89, 14.62], [-3.95, 7.45, 14.62], [-1.28, 7.45, 14.77], [1.23, 11.44, 14.77], [2.64, 9.45, 15.88], [-0.01, 1.89, 16.03], [-0.02, 5.67, 16.03], [2.64, 11.34, 16.03], [-2.69, 7.56, 16.03], [-2.68, 5.67, 16.18], [1.24, 7.66, 17.29], [-1.27, 3.67, 17.29], [1.38, 11.23, 17.44], [3.91, 7.66, 17.44], [-0.02, 5.67, 18.56], [-2.68, 5.67, 18.71], [2.64, 9.45, 18.71], [-0.02, 7.56, 18.71], [-0.01, 3.78, 18.71], [-0.01, 1.89, 18.86], [-1.42, 3.87, 19.97], [-3.93, 7.45, 19.94], [-1.26, 7.48, 20.16], [1.21, 11.42, 20.18], [2.64, 9.44, 21.23], [-0.03, 1.92, 21.33], [-0.0, 5.67, 21.32], [2.67, 11.29, 21.41], [-2.72, 7.6, 21.36], [-2.68, 5.66, 21.49], [1.18, 7.64, 22.56], [-1.19, 3.62, 22.62], [1.46, 11.26, 22.98], [3.81, 7.75, 23.07], [-0.06, 5.69, 23.79], [-2.64, 5.69, 23.88], [2.55, 9.45, 24.49], [0.02, 7.55, 23.98], [-0.04, 3.86, 24.12], [-0.03, 9.44, 24.12], [-1.61, 3.94, 25.11], [-3.85, 7.37, 25.01], [-3.65, 8.78, 37.81], [3.84, 6.52, 37.47], [-0.76, 1.37, 37.25], [-1.71, 10.16, 37.13], [-0.95, 12.59, 35.51], [-3.67, 8.77, 35.43], [2.38, 3.59, 35.38], [-0.76, 1.36, 34.87], [3.9, 6.56, 33.74], [-2.79, 9.39, 33.29], [-2.17, 11.73, 33.09], [-4.84, 7.94, 33.04], [1.29, 2.9, 31.4], [3.94, 6.63, 31.33], [-0.73, 1.41, 31.12], [-2.14, 11.82, 30.68], [-2.77, 9.43, 29.66], [4.77, 7.21, 29.1], [0.13, 2.05, 28.98], [-0.89, 10.81, 28.94], [3.62, 8.16, 27.24], [-2.83, 9.37, 27.28], [-1.92, 11.69, 26.8], [0.18, 2.02, 26.44], [-0.07, 3.74, 37.81], [2.06, 9.04, 37.47], [-2.55, 3.89, 37.25], [1.86, 5.12, 37.13], [2.63, 7.55, 35.51], [-0.09, 3.74, 35.43], [0.59, 6.11, 35.38], [-2.55, 3.88, 34.87], [2.11, 9.08, 33.74], [0.78, 4.36, 33.29], [1.41, 6.69, 33.09], [-1.27, 2.9, 33.04], [-0.46, 5.33, 31.36], [2.15, 9.08, 31.3], [-2.52, 3.88, 31.13], [1.47, 6.7, 30.68], [0.81, 4.37, 29.46], [3.0, 9.65, 29.02], [-1.64, 4.47, 28.96], [2.7, 5.76, 28.89], [1.58, 10.65, 27.38], [1.07, 4.33, 26.96], [1.43, 6.79, 26.79], [-1.98, 4.58, 26.63], [-1.86, 6.26, 37.81], [0.27, 11.56, 37.47], [-4.33, 6.41, 37.25], [0.08, 7.64, 37.13], [0.84, 10.07, 35.51], [-1.88, 6.26, 35.43], [-1.19, 8.63, 35.38], [-4.33, 6.4, 34.87], [0.33, 11.6, 33.74], [-1.0, 6.87, 33.29], [-0.38, 9.21, 33.09], [-3.06, 5.42, 33.04], [-2.22, 7.86, 31.4], [0.38, 11.63, 31.33], [-4.31, 6.42, 31.17], [-0.29, 9.24, 30.65], [-0.98, 6.85, 29.54], [1.19, 12.26, 29.12], [-3.45, 7.06, 29.06], [0.96, 8.15, 28.83], [-0.1, 13.22, 27.42], [-1.16, 6.87, 27.11], [-0.38, 9.23, 27.07], [-3.58, 7.09, 26.65]], "relaxed_positions_A": [[1.66, 3.76, 6.99], [-1.7, 7.58, 6.99], [-0.03, 13.23, 7.9], [2.65, 5.67, 7.91], [-2.7, 9.45, 7.96], [5.11, 7.54, 8.08], [0.18, 11.36, 8.08], [-0.03, 9.45, 8.02], [-1.47, 11.38, 9.09], [1.41, 7.51, 9.1], [4.13, 7.5, 9.59], [1.18, 3.83, 9.59], [-2.69, 9.45, 10.58], [-0.03, 9.45, 10.68], [-0.03, 13.23, 10.7], [-2.7, 11.33, 10.68], [2.65, 7.57, 10.68], [2.65, 5.67, 10.77], [-4.14, 7.64, 11.89], [-1.25, 11.26, 11.89], [1.46, 3.69, 12.16], [-1.49, 7.64, 12.16], [-0.04, 13.23, 13.21], [2.65, 5.67, 13.36], [-2.7, 9.45, 13.36], [5.32, 7.56, 13.36], [-0.03, 11.34, 13.36], [-0.03, 9.45, 13.51], [-1.44, 11.44, 14.62], [1.39, 7.45, 14.62], [4.06, 7.45, 14.77], [1.25, 3.89, 14.77], [-2.7, 9.45, 15.88], [-0.03, 9.45, 16.03], [-0.04, 13.23, 16.03], [2.66, 3.78, 16.03], [2.65, 7.56, 16.03], [2.65, 5.67, 16.18], [-4.1, 7.66, 17.29], [-1.29, 11.23, 17.29], [1.4, 3.67, 17.44], [-1.43, 7.66, 17.44], [-0.04, 13.23, 18.56], [2.65, 5.67, 18.71], [-2.7, 9.45, 18.71], [5.32, 7.56, 18.71], [-0.03, 11.34, 18.71], [-0.03, 9.45, 18.86], [-1.47, 11.45, 19.93], [1.42, 7.44, 19.94], [4.09, 7.46, 20.18], [1.23, 3.88, 20.17], [-2.71, 9.46, 21.21], [-0.01, 9.44, 21.39], [-0.05, 13.21, 21.34], [-2.69, 11.32, 21.4], [2.63, 7.58, 21.42], [2.67, 5.68, 21.55], [-4.2, 7.7, 22.54], [-1.26, 11.24, 22.55], [1.45, 3.65, 22.97], [-1.53, 7.67, 22.9], [-0.07, 13.21, 23.83], [2.66, 5.67, 24.05], [-2.66, 9.46, 24.22], [-5.31, 7.51, 24.01], [-0.12, 11.32, 23.97], [0.06, 1.88, 24.59], [-1.49, 11.44, 25.16], [1.38, 7.4, 25.16], [1.64, 11.32, 6.99], [3.64, 7.58, 6.99], [-0.01, 5.67, 7.9], [-2.69, 5.67, 7.91], [2.64, 9.45, 7.96], [-0.23, 7.54, 8.08], [0.2, 3.8, 8.08], [-0.01, 1.89, 8.02], [-1.45, 3.82, 9.09], [-3.92, 7.51, 9.1], [-1.21, 7.5, 9.59], [1.16, 11.39, 9.59], [2.65, 9.45, 10.58], [-0.0, 1.89, 10.68], [-0.01, 5.67, 10.7], [2.64, 11.33, 10.68], [-2.69, 7.57, 10.68], [-2.69, 5.67, 10.77], [1.2, 7.64, 11.89], [-1.23, 3.7, 11.89], [1.43, 11.25, 12.16], [3.85, 7.64, 12.16], [-0.02, 5.67, 13.21], [-2.68, 5.67, 13.36], [2.64, 9.45, 13.36], [-0.02, 7.56, 13.36], [-0.01, 3.78, 13.36], [-0.01, 1.89, 13.51], [-1.42, 3.89, 14.62], [-3.95, 7.45, 14.62], [-1.28, 7.45, 14.77], [1.23, 11.44, 14.77], [2.64, 9.45, 15.88], [-0.01, 1.89, 16.03], [-0.02, 5.67, 16.03], [2.64, 11.34, 16.03], [-2.69, 7.56, 16.03], [-2.68, 5.67, 16.18], [1.24, 7.66, 17.29], [-1.27, 3.67, 17.29], [1.38, 11.23, 17.44], [3.91, 7.66, 17.44], [-0.02, 5.67, 18.56], [-2.68, 5.67, 18.71], [2.64, 9.45, 18.71], [-0.02, 7.56, 18.71], [-0.01, 3.78, 18.71], [-0.01, 1.89, 18.86], [-1.44, 3.87, 19.95], [-3.92, 7.45, 19.92], [-1.26, 7.47, 20.16], [1.2, 11.42, 20.17], [2.63, 9.44, 21.2], [-0.03, 1.92, 21.37], [-0.01, 5.67, 21.35], [2.66, 11.29, 21.41], [-2.72, 7.6, 21.37], [-2.68, 5.66, 21.48], [1.18, 7.64, 22.56], [-1.19, 3.62, 22.62], [1.44, 11.24, 22.94], [3.83, 7.75, 23.02], [-0.07, 5.7, 23.77], [-2.67, 5.66, 23.88], [2.58, 9.42, 24.47], [0.02, 7.55, 23.97], [-0.02, 3.88, 24.16], [-0.04, 9.44, 24.08], [-1.6, 3.94, 25.12], [-3.79, 7.35, 25.01], [-3.62, 8.78, 37.81], [3.87, 6.52, 37.47], [-0.73, 1.37, 37.25], [-1.68, 10.16, 37.12], [-0.92, 12.59, 35.51], [-3.64, 8.78, 35.42], [2.41, 3.59, 35.38], [-0.73, 1.36, 34.86], [3.93, 6.56, 33.74], [-2.76, 9.39, 33.28], [-2.14, 11.73, 33.09], [-4.82, 7.94, 33.04], [1.3, 2.9, 31.4], [3.97, 6.63, 31.32], [-0.71, 1.41, 31.13], [-2.1, 11.81, 30.7], [-2.77, 9.42, 29.67], [4.8, 7.24, 29.1], [0.12, 2.08, 28.99], [-0.89, 10.84, 28.91], [3.63, 8.19, 27.22], [-2.81, 9.37, 27.28], [-1.92, 11.72, 26.81], [0.2, 2.03, 26.45], [-0.05, 3.74, 37.81], [2.08, 9.04, 37.47], [-2.52, 3.89, 37.25], [1.89, 5.12, 37.12], [2.66, 7.55, 35.51], [-0.06, 3.74, 35.42], [0.62, 6.11, 35.38], [-2.52, 3.88, 34.86], [2.14, 9.08, 33.74], [0.81, 4.36, 33.28], [1.43, 6.69, 33.09], [-1.24, 2.9, 33.04], [-0.44, 5.33, 31.37], [2.17, 9.08, 31.3], [-2.51, 3.87, 31.14], [1.5, 6.69, 30.68], [0.82, 4.38, 29.46], [3.0, 9.64, 29.03], [-1.62, 4.44, 28.97], [2.73, 5.72, 28.9], [1.61, 10.63, 27.36], [1.08, 4.35, 26.91], [1.48, 6.8, 26.79], [-1.94, 4.56, 26.65], [-1.83, 6.26, 37.81], [0.3, 11.56, 37.47], [-4.31, 6.41, 37.25], [0.11, 7.64, 37.12], [0.87, 10.07, 35.51], [-1.85, 6.26, 35.42], [-1.17, 8.63, 35.38], [-4.3, 6.4, 34.86], [0.35, 11.6, 33.74], [-0.98, 6.88, 33.28], [-0.35, 9.21, 33.09], [-3.03, 5.42, 33.04], [-2.2, 7.85, 31.39], [0.4, 11.64, 31.32], [-4.3, 6.42, 31.16], [-0.27, 9.25, 30.63], [-0.97, 6.84, 29.55], [1.21, 12.25, 29.1], [-3.43, 7.04, 29.05], [1.0, 8.13, 28.82], [-0.08, 13.27, 27.39], [-1.12, 6.83, 27.12], [-0.37, 9.21, 27.1], [-3.57, 7.14, 26.67]], "largest_force_eV_per_A": 0.032}, "notes_on_the_results": {"warnings": ["LaAlO₃'s bare levels, and so the dipole, are those of its partly filled plane, and may be far from a real surface's. So may the line-up, where the crystals hardly bond."]}, "run_times": ["structure search with the learned potential PET-MAD and D3 (212 atoms): 808 s on 16 vCPUs (AMD EPYC).", "r²SCAN+rVV10 potentials and edges of a bulk crystal in our DFT code (10 atoms): 9 s on 16 vCPUs (Intel Xeon).", "HSE06 band edges of a bulk crystal in our DFT code (10 atoms): 6 s on 16 vCPUs (AMD EPYC).", "r²SCAN+rVV10 relaxation of a slab in our DFT code, 7 runs (72 to 212 atoms): 52 to 978 s each on 16 vCPUs (AMD EPYC).", "r²SCAN+rVV10 single point of a slab in our DFT code, 3 runs (212 atoms): 179 to 199 s each on 60 vCPUs (AMD EPYC).", "r²SCAN+rVV10 single point of a slab in our DFT code, 4 runs (72 to 140 atoms): 60 to 170 s each on 16 vCPUs (AMD EPYC)."]}